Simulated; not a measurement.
{"property": "ideal shear strength", "host": "Cu2O", "host_structure": "cuprite", "load": "shear on (0 1 1) along [1 0 0]", "series": ["Ideal strengths of cuprite Cu2O", "The ideal strength of cuprite crystals in shear on (0 1 1) along [1 0 0]"], "definition": "The crystal's (0 1 1) planes, whose normal is z, are sheared evenly towards [1 0 0], which is x, with its atoms and the other five stresses relaxed. The ideal strength is the first peak of the true stress against the engineering strain, along a path that keeps the cell's periodicity and the symmetry that the load leaves. It is an upper bound for a crystal with no defects, and real ones usually fail far below it.", "method": "r²SCAN, PBEsol and RPBE each relaxed the crystal and followed its own path, in VASP 6.6.1 (a patched build), in a cell of 6 atoms with 256 k-points and Gaussian smearing of 0.07 eV. All values are from plane waves to 600 eV and the PAW datasets Cu_GW and O_GW_new. Stresses were corrected for the basis's Pulay stress. An optimiser of ours relaxed whatever the load's symmetry leaves free, until what was left should change the stress by about 1% or 0.02 GPa, though a point, even the peak, can be some 6% high where the crystal is about to give way. The highest point was then nudged, within that symmetry, and relaxed again more tightly. A fall of under 2% or 0.03 GPa isn't counted as a peak. The peak is the highest calculated point, so its strain can be off by half a step, and its stress can be about 2% low. HSE06 is a single point at r²SCAN's peak, on 54 k-points. Its stress is the slope of its energy along that path, with r²SCAN's change to the finer mesh added, so it only estimates its own peak. The runs had no spin, and at the highest stress a start from parallel moments found no lower state. r²SCAN's path was tested near its highest stress, and further back if it was unstable there. The test took the phonons by finite displacements (Phonopy), at the 4 wavevectors of a supercell of 24 atoms with 24 k-points, and long waves in every direction from the elastic constants under that stress. It misses instabilities at other wavevectors, and any that has healed by that strain. Wavevectors are in the conventional cell's reciprocal vectors. Gaps are those on the k-mesh. There is no spin–orbit coupling, zero-point motion or temperature.", "known_errors": "On the cases calculated so far, the main method missed its check against published measurements, most of them taken from abstracts or at second hand: a crystal's lowest limit in shear differed from the stress at an indenter's first pop-in by 38% (1.9 GPa) at the median of 22 crystals, and was the higher in 12, and the order was right in 83% of the pairs whose measurements differ by over 30%. In a sample of cases, a finer k-mesh with less smearing moved most peaks by under 1%, but several metals' by up to 7%. Where a curve pauses, the mesh can also decide whether that pause counts as the first peak, and so change the value severalfold. Single points in a second code, our DFT code, on the same structures gave most peak stresses within 2%, and all over 1 GPa within 6%. Where PBEsol's peak was estimated in the same way as HSE06's, as a test, it missed that functional's own by 1% at the median, but by over 10% in a few cases.", "doubts": ["Some of these results are doubtful; see the notes after them."], "peak_stress_GPa": {"r2SCAN": 7.73, "PBEsol": 8.14, "RPBE": 6.16, "HSE06": 6.17}, "agreement": "The methods span 1.98 GPa, or 28% of their mean size.", "strain_at_the_peak_percent": {"r2SCAN": 44.6, "PBEsol": 47.2, "RPBE": 45.5}, "how_the_path_ends": {"r2SCAN and RPBE": "The stress passes through a smooth peak.", "PBEsol": "The stress falls steeply or the crystal gives way between the peak and a strain of 48.1%."}, "earlier_instability": "In r²SCAN no tested phonon or long wave is clearly unstable at a strain of 42.9%, where the stress is 97% of its highest.", "peak_stress_over_modulus_under_this_load_r2SCAN": 1.057, "unstrained_crystal": {"space_group": "Pn-3m (224)", "conventional_cell_to_which_the_indices_refer": {"r2SCAN": {"a_ang": 4.247}, "PBEsol": {"a_ang": 4.222}, "RPBE": {"a_ang": 4.351}}, "modulus_under_this_load_from_the_elastic_constants_r2SCAN_GPa": 7.3, "the_same_from_a_parabola_through_the_path's_first_three_points_r2SCAN_GPa": 8.4, "structure_r2SCAN": {"cell_ang": [[4.247, 0.0, 0.0], [0.0, 3.003, 3.003], [0.0, -3.003, 3.003]], "atoms_ang": ["Cu 1.062 0.000 1.502", "Cu 3.185 1.502 3.003", "Cu 3.185 -1.502 3.003", "Cu 1.062 0.000 4.505", "O 0.000 0.000 0.000", "O 2.124 0.000 3.003"]}}, "path_r2SCAN": {"columns": ["strain_percent", "stress_GPa", "energy_meV_per_atom", "volume_change_percent", "strain_along_z_percent", "the_Cu–O_bond_that_stretches_most_ang", "gap_eV"], "rows": ["0.0 | 0.0 | 0.0 | 0.0 | 0.0 | 1.839 | 0.79", "1.4 | 0.11 | 0.0 | 0.0 | 0.0 | 1.84 | 0.78", "3.5 | 0.25 | 0.4 | -0.1 | 0.1 | 1.842 | 0.76", "7.0 | 0.44 | 1.3 | -0.2 | 0.7 | 1.845 | 0.72", "10.5 | 0.67 | 2.8 | -0.6 | 1.5 | 1.85 | 0.69", "14.0 | 0.95 | 5.1 | -1.0 | 2.3 | 1.856 | 0.65", "17.5 | 1.26 | 8.1 | -1.6 | 3.2 | 1.863 | 0.62", "21.0 | 1.74 | 12.1 | -2.3 | 3.9 | 1.871 | 0.6", "24.5 | 2.33 | 17.6 | -3.0 | 4.6 | 1.882 | 0.6", "28.0 | 3.07 | 24.9 | -3.6 | 5.2 | 1.894 | 0.61", "31.5 | 4.01 | 34.8 | -4.2 | 6.0 | 1.91 | 0.63", "35.0 | 5.1 | 48.1 | -4.7 | 7.1 | 1.929 | 0.67", "38.5 | 6.27 | 64.6 | -5.1 | 8.1 | 1.951 | 0.68", "42.0 | 7.29 | 87.9 | -5.4 | 9.6 | 1.981 | 0.68", "42.9 | 7.5 | 94.3 | -5.4 | 10.0 | 1.99 | 0.63", "43.8 | 7.68 | 101.7 | -5.4 | 10.5 | 1.999 | 0.55", "44.6 | 7.73 | 109.7 | -5.5 | 10.9 | 2.009 | 0.45", "45.5 | 7.66 | 120.5 | -5.6 | 11.5 | 2.021 | 0.29", "49.0 | -0.01 | 134.2 | -2.4 | 8.9 | 2.384 | 0.0"]}, "tests_of_stability_r2SCAN": {"columns": ["strain_percent", "lowest_phonon", "stiffness_of_the_softest_long_wave_GPa"], "rows": ["42.9 | 1.41 THz at q = (0.5, 0, 0.5) | 5.7"]}, "path_PBEsol_strain_percent_and_stress_GPa": "0.0 0.0; 1.4 0.06; 3.5 0.15; 7.0 0.29; 10.5 0.44; 14.0 0.64; 17.5 0.92; 21.0 1.33; 24.5 1.88; 28.0 2.62; 31.5 3.57; 35.0 4.7; 38.5 5.93; 42.0 7.15; 45.5 8.05; 47.2 8.14; 48.1 0.31", "path_RPBE_strain_percent_and_stress_GPa": "0.0 0.0; 1.4 0.13; 3.5 0.32; 7.0 0.65; 10.5 0.98; 14.0 1.34; 17.5 1.72; 21.0 2.17; 24.5 2.7; 28.0 3.3; 31.5 3.98; 35.0 4.72; 38.5 5.41; 42.0 5.95; 45.5 6.16; 49.0 5.93", "at_the_highest_stress_r2SCAN": {"space_group": "C2/m (12)", "stresses_xx_yy_zz_yz_xz_xy_GPa_tension_positive": [0.0, 0.01, 0.0, 0.0, 7.73, 0.0], "bonds_in_the_cell_with_their_lengths_unstrained_and_here_ang": ["2 Cu–O: 1.84 to 2.01", "6 Cu–O: 1.84 to 1.87"], "structure": {"cell_ang": [[3.669, 0.0, 0.0], [1.338, 2.963, 3.332], [1.338, -2.963, 3.332]], "atoms_ang": ["Cu 1.586 0.000 1.666", "Cu 4.090 1.481 3.332", "Cu 4.090 -1.481 3.332", "Cu 2.924 0.000 4.997", "O 0.206 0.000 0.207", "O 2.967 0.000 3.125"]}}, "gaps_there_on_HSE06's_mesh_eV": {"HSE06": 1.31, "r2SCAN": 0.49}, "notes_on_the_results": {"doubts": ["The peak is far out, so a distortion that the path forbids may well set in much earlier."]}, "run_times": ["r²SCAN relaxation of the crystal, in VASP (6 atoms): 124 s on 16 vCPUs (AMD EPYC).", "r²SCAN relaxations along the path, in VASP, 3 runs (6 atoms): 232 to 1,375 s each on 16 vCPUs (AMD EPYC).", "r²SCAN single point at the peak, and a trial of moments, in VASP (6 atoms): 134 s on 16 vCPUs (Intel Xeon).", "HSE06 single point at the peak, in VASP (6 atoms): 397 s on 32 vCPUs (AMD EPYC).", "r²SCAN single point at the peak, in VASP (6 atoms): 35 s on 16 vCPUs (AMD EPYC).", "r²SCAN phonons and stiffness of the unstrained crystal, in VASP (24 atoms): 298 s on 32 vCPUs (Intel Xeon).", "r²SCAN phonons and stiffness of the strained crystal, in VASP (24 atoms): 1,756 s on 32 vCPUs (AMD EPYC).", "PBEsol relaxation of the crystal, in VASP (6 atoms): 32 s on 16 vCPUs (Intel Xeon).", "PBEsol relaxations along the path, in VASP (6 atoms): 1,170 s on 16 vCPUs (Intel Xeon).", "RPBE relaxation of the crystal, in VASP (6 atoms): 29 s on 16 vCPUs (Intel Xeon).", "RPBE relaxations along the path, in VASP (6 atoms): 1,274 s on 16 vCPUs (AMD EPYC)."]}